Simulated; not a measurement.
{"formula": "Ag3In2(AsO4)3", "space_group": "C2/c", "property": "effective masses", "method": {"name": "r²SCAN without spin–orbit coupling or phonons, as the bare bands' conductivity masses, averaged over each edge's carriers at 300 K", "program": "The DFT code and BoltzTraP2 26.3.1"}, "notes": ["A carrier's mass is the harmonic mean over directions.", "The distance to the next band is the least at one k-point, among the states within 0.1 eV of the edge.", "A density-of-states mass gives the effective density of states at 300 K, and can lie under the conductivity mass where a band isn't parabolic.", "Spin–orbit coupling on its heavy atoms can change the masses markedly.", "Values are capped at 50 mₑ. A heavier mass is only rough, and the interpolation's noise can make it far too light.", "Coordinates of k are in the reciprocal axes of the conventional cell.", "The remaining notes are on the crystal's structure and ground state.", "r²SCAN puts Cu's and Ag's filled d levels too high, so such a compound's gap is typically 0.8 to 1.5 eV too narrow, and can close."], "caution": "Some of these results are doubtful; see the notes after them.", "structure": {"cell": {"a": 12.744, "b": 13.295, "c": 6.879, "beta": 113.31}, "sites": [["Ag", "4a", 0, 0, 0], ["Ag", "4e", 0, 0.2197, 0.25], ["Ag", "4e", 0, 0.481, 0.25], ["In", "8f", 0.2219, 0.3437, 0.1425], ["As", "4e", 0, 0.7748, 0.25], ["As", "8f", 0.2398, 0.397, 0.6342], ["O", "8f", 0.0483, 0.2997, 0.9674], ["O", "8f", 0.0986, 0.1457, 0.727], ["O", "8f", 0.1262, 0.0743, 0.3237], ["O", "8f", 0.1605, 0.4969, 0.1187], ["O", "8f", 0.1712, 0.335, 0.4029], ["O", "8f", 0.2343, 0.3224, 0.833]], "relaxed_in": "r²SCAN", "starting_structure": "a guess, made by putting other elements into another crystal's structure, and relaxing or resizing it with learned potentials"}, "values": {"electron_mass_mₑ": 0.32, "electron_masses_by_direction_mₑ": {"at 14° from the normal to the ab plane": 0.3, "along b": 0.32, "at 14° from a": 0.33}, "electron_density_of_states_mass_mₑ": 0.31, "effective_density_of_conduction_states_at_300_K_per_cm3": 4.4e+18, "conduction_bottom_at": "Γ", "distance_to_the_next_conduction_band_eV": 2.6, "hole_mass_mₑ": 12, "hole_masses_by_direction_mₑ": {"normal to the ab plane": 5.5, "along a": 15, "along b": "over 50"}, "hole_density_of_states_mass_mₑ": 10, "effective_density_of_valence_states_at_300_K_per_cm3": 8e+20, "valence_top_at": "zone-boundary point k = (0.5, 0.5, 0)", "distance_to_the_next_valence_band_eV": 0.0}, "ground_state": {"method": "r²SCAN", "program": "dft", "energy_above_hull_meV_per_atom": 0, "magnetic_order": "none"}, "notes_on_the_results": {"notes": ["Holes, whose edge lies at the zone-boundary point k = (0.5, 0.5, 0): 5.53 mₑ normal to the ab plane, 14.7 along a and 94 along b, with a harmonic mean of 11.6. Their density-of-states mass, with all bands and valleys, is 10.1 mₑ. At the edge's own wavevector, the next band lies 0.25 eV lower. Among the states within 0.1 eV of the edge, that vertical distance falls to zero.", "The gap of these bands, 0.67 eV, is well under HSE06's with spin–orbit coupling, 1.85, so a light band's mass is probably too light."], "on_the_method": {"known_error": "We have no test on bands as narrow as its holes', whose masses depend strongly on the functional, and whose real carriers often hop as small polarons."}}, "run_times": {"this_property": ["r²SCAN single point with band energies, 6 runs (40 atoms, 45 k-points): from 23 s (bands at 53 k-points) to 3.2 min (bands at 211 k-points) on 16 vCPUs, summing to 11 min.", "BoltzTraP2, band interpolation and Boltzmann transport (40 atoms, 5 bands, 374 irreducible k-points): 11 s on 4 vCPUs (AMD EPYC).", "Together these used 3.0 vCPU-hours."]}}